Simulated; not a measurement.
{"material": "C2/m HgCdO₂(100) on I-42d MgSiAs₂(110)", "family": "junctions of semiconductors and insulators", "design": {"substrate": "MgSiAs2", "film": "HgCdO2", "fit": 1}, "method": "One abrupt interface between two stoichiometric slabs in vacuum, at 0 K, with the film strained to the substrate. Indices are on the axes of each space group's standard setting. Each crystal was relaxed beforehand in r²SCAN+rVV10 in VASP. The learned potential PET-MAD ranked its faces and endings, and with D3 chose the arrangement, and but for magnetic metals and some other magnets set the film's thinning and inner displacements and each slab's far face, which DFT holds as they are. r²SCAN+rVV10 in our DFT code (PAW, 480 eV, dipole correction) relaxed up to 6 Å on each side of the interface, and the same atoms of each slab alone, for up to three pairs of endings. The values are those of the pair with the highest work of separation less the cost of its two cuts, which is the potential's less what the bare slabs gain in DFT. Band edges are those of the unstrained bulk crystals in HSE06, plus any spin–orbit shift from r²SCAN in VASP, lined up by the atoms' potentials in each slab's middle, and followed to the interface along any field there.", "check_against_measurements": {"summary": "The valence offsets were compared with published measurements on 103 pairs, whatever face was measured, and the conduction offsets on 40, many of them derived from measured gaps. They were 0.91 and 0.93 eV off (root mean square). Half of the valence offsets were within 0.38 eV, but 19 missed by over 1 eV, and the worst by 3.9 eV. Sorted afterwards, those with a face that is said to be made neutral by a partly filled plane, or with a warning of a field, did no better than predicting no change, and those with a gap of over 6 eV were about 1.2 eV off. The work and the dipole are unchecked. About a fifth of the library was added after this comparison: most of its magnets, ordered alloys and semimetals, every crystal of over 24 atoms, and those with Pr, Nd or a noble gas.", "properties": {"valence offset": {"bar": "missed, with a mean error in a change of 0.92 eV, against a bar of 0.35 and 1.76 for predicting no change", "least_change_taken_as_resolved": "0.95 eV"}, "conduction offset": {"bar": "missed, with a mean error in a change of 0.70 eV, against a bar of 0.35 and 1.42 for predicting no change", "least_change_taken_as_resolved": "0.95 eV"}}}, "known_limit": "Our DFT code often warns that a k-mesh, which is shifted off Γ, lacks the crystal's symmetry. For 107 bulk crystals with that warning, the HSE06 gaps were within 0.1 eV of VASP's. Its effect on the slabs is untested.", "warnings": ["Nothing tests how far the two crystals would react in time, or whether this interface could be grown. Other faces, endings or oxygen contents can give very different values."], "caution": "Some of these results are doubtful; see the notes after them.", "substrate": {"formula": "MgSiAs2", "space_group": "I-42d", "lattice_lengths_A": [5.901, 5.901, 10.67], "face": "(110)", "cells_in_the_ending": 1, "outer_planes_before_relaxing": "MgSiAs, As at 0.3 Å, MgSiAs at 2.2 Å, As at 2.4 Å", "on_the_relaxed_bare_face": "each element's outermost atom lies at a depth of 0.0 Å for As, 0.8 Å for Mg and 0.9 Å for Si", "hse06_gap_eV": 1.76, "r2scan_rvv10_gap_without_spin_orbit_coupling_eV": 1.47, "spin_orbit_coupling_included": true, "bare_ionisation_energy_eV": 5.51, "bare_electron_affinity_eV": 3.75}, "film": {"formula": "HgCdO2", "space_group": "C2/m", "lattice_lengths_A": [6.019, 3.463, 6.466], "face": "(100)", "cells_in_the_ending": 1, "outer_planes_before_relaxing": "O, HgCd at 0.7 Å, O at 1.4 Å, O at 2.9 Å", "on_the_relaxed_bare_face": "each element's outermost atom lies at a depth of 0.0 Å for O, 0.5 Å for Hg and 0.6 Å for Cd", "note": "The lattice lengths are the unstrained crystal's, and the bare levels the strained film's.", "hse06_gap_eV": 1.85, "r2scan_rvv10_gap_without_spin_orbit_coupling_eV": 0.79, "spin_orbit_coupling_included": true, "bare_ionisation_energy_eV": 6.45, "bare_electron_affinity_eV": 4.6}, "fit": "4 cells of HgCdO₂(100) on 2 of MgSiAs₂(110), with [010] along [1-11], in 89.0 Å² and 216 atoms; the film is strained by +1.7% and −2.3% in the plane and +0.4% along its normal", "values": {"valence_offset_eV": -1.21, "conduction_offset_eV": -1.11, "work_of_separation_J_per_m2": 1.31, "shortest_distance_across_A": 1.61, "interface_dipole_eV": -0.26, "alignment": "staggered (type II), with the lower conduction edge in HgCdO₂ and the higher valence edge in MgSiAs₂"}, "standard_errors": {}, "definitions": {"valence_offset_eV": "The film's valence edge less the substrate's.", "conduction_offset_eV": "The film's conduction edge less the substrate's.", "work_of_separation_J_per_m2": "The energy to part the interface into two relaxed slabs, with the film still strained.", "shortest_distance_across_A": "The shortest distance between an atom of the substrate and one of the film.", "interface_dipole_eV": "How far joining raises the film's levels against the substrate's, from where a common vacuum level puts them."}, "search": ["the learned potential PET-MAD, with D3's dispersion, relaxed 32 placings, and has a work of separation of 1.34 J/m² for this one", "MgSiAs₂ ends, before relaxing and in one cell of its face, in MgSiAs, As at 0.3 Å, MgSiAs at 2.2 Å, As at 2.4 Å", "HgCdO₂ ends, before relaxing and in one cell of its face, in O, HgCd at 0.7 Å, O at 1.4 Å, O at 2.9 Å"], "other_endings": [], "bonding": "shortest distance across 1.61 Å (O–Si, the film's atom first); contacts within 1.17 times their covalent radii and 0.7 Å of both atoms' shortest: O–Si 2.2 per nm² at 1.61–1.62 Å, O–Mg 1.1 per nm² at 1.96 Å, Hg–As 2.2 per nm² at 2.45–2.47 Å, Hg–Mg 1.1 per nm² at 3.05 Å", "structure": {"cell_A": [[6.773, 0.0, 0.0], [-3.263, 13.147, 0.0], [0.0, 0.0, 60.48]], "symbols": "As Mg Si As As Mg Si As As Mg Si As As Mg Si As As Mg Si As As Mg Si As As Mg Si As As Mg Si As As Mg Si As As Mg Si As As Mg Si As As Mg Si As As Mg Si As As Mg Si As As Mg Si As As Mg Si As As Mg Si As As Mg Si As As Mg Si As As Mg Si As As Mg Si As As Mg Si As O Hg Cd O O Hg Cd O O Hg Cd O O Hg Cd O O Hg Cd O O Hg Cd O O Hg Cd O O Hg Cd O O Hg Cd O O Hg Cd O O Hg Cd O O Hg Cd O O Hg Cd O O Hg Cd O O Hg Cd O O Hg Cd O O Hg Cd O O Hg Cd O O Hg Cd O O Hg Cd O O Hg Cd O O Hg Cd O O Hg Cd O O Hg Cd O O Hg Cd O O Hg Cd O O Hg Cd O O Hg Cd O O Hg Cd O O Hg Cd O O Hg Cd O O Hg Cd O", "substrate_atoms": 88, "positions_from_the_learned_potential_A": [[2.39, 0.63, 7.65], [2.84, 3.06, 8.44], [-2.77, 13.02, 8.53], [5.25, 4.17, 8.09], [5.78, 0.91, 9.98], [3.32, 0.01, 10.07], [-0.79, 3.27, 10.15], [1.44, 4.01, 10.38], [4.84, 3.98, 12.11], [3.49, 13.14, 12.26], [2.59, 3.29, 12.28], [2.43, 0.93, 12.39], [1.61, 4.23, 14.2], [-0.82, 3.29, 14.35], [3.39, -0.0, 14.35], [5.63, 0.7, 14.5], [2.24, 0.7, 16.28], [2.57, 3.29, 16.43], [0.0, 0.0, 16.43], [5.0, 4.23, 16.58], [5.81, 0.94, 18.37], [1.75, 6.57, 18.52], [-0.82, 3.29, 18.52], [1.43, 3.99, 18.67], [4.81, 3.99, 20.46], [0.0, 0.0, 20.61], [2.57, 3.29, 20.61], [2.43, 0.94, 20.76], [1.61, 4.23, 22.54], [-0.82, 3.29, 22.69], [3.39, -0.0, 22.69], [5.63, 0.7, 22.84], [2.27, 0.65, 24.65], [2.65, 3.22, 24.76], [3.51, 13.12, 24.8], [5.04, 4.3, 24.88], [5.84, 0.94, 26.75], [1.83, 6.38, 26.75], [-0.69, 3.27, 26.7], [1.59, 3.86, 27.04], [5.08, 3.89, 28.72], [-0.18, 1.74, 29.3], [2.87, 3.08, 28.94], [2.29, 0.83, 28.96], [0.76, 7.2, 7.65], [1.21, 9.64, 8.44], [-1.13, 6.44, 8.53], [3.62, 10.74, 8.09], [4.15, 7.48, 9.98], [1.69, 6.58, 10.07], [-2.43, 9.84, 10.15], [-0.2, 10.58, 10.38], [3.21, 10.55, 12.11], [5.12, 6.57, 12.26], [0.96, 9.86, 12.28], [0.8, 7.51, 12.39], [-0.02, 10.8, 14.2], [-2.45, 9.86, 14.35], [1.75, 6.57, 14.35], [4.0, 7.28, 14.5], [0.61, 7.28, 16.28], [0.94, 9.86, 16.43], [-1.63, 6.57, 16.43], [3.37, 10.8, 16.58], [4.18, 7.51, 18.37], [0.12, 13.15, 18.52], [-2.45, 9.86, 18.52], [-0.2, 10.56, 18.67], [3.18, 10.56, 20.46], [-1.63, 6.57, 20.61], [0.94, 9.86, 20.61], [0.8, 7.51, 20.76], [-0.02, 10.8, 22.54], [-2.45, 9.86, 22.69], [1.75, 6.57, 22.69], [4.0, 7.28, 22.84], [0.63, 7.3, 24.63], [0.88, 9.89, 24.84], [-1.63, 6.65, 24.77], [3.33, 10.79, 24.93], [4.09, 7.59, 26.68], [0.18, 12.99, 26.87], [4.16, 9.97, 26.99], [-0.31, 10.46, 27.07], [2.98, 10.8, 28.83], [-1.18, 6.44, 28.36], [0.87, 9.72, 28.96], [1.19, 7.39, 29.04], [1.52, 4.39, 52.83], [1.55, 6.29, 52.32], [-0.17, 3.11, 52.22], [1.52, 1.62, 51.79], [-0.17, 3.41, 49.97], [-0.14, 5.28, 49.35], [1.52, 1.98, 49.45], [-0.11, 7.15, 48.75], [1.53, 2.54, 47.25], [1.55, 4.37, 46.5], [-0.17, 1.08, 46.5], [1.58, 6.19, 45.75], [-0.17, 1.78, 44.32], [-0.15, 3.6, 43.58], [1.57, 6.89, 43.57], [-0.12, 5.43, 42.82], [1.51, 1.01, 41.4], [1.54, 2.84, 40.65], [-0.13, 6.12, 40.65], [1.56, 4.66, 39.9], [-0.13, 6.82, 38.47], [-0.16, 2.07, 37.73], [1.56, 5.36, 37.73], [-0.14, 3.9, 36.98], [1.41, 5.9, 35.48], [1.5, 1.16, 34.82], [-0.3, 4.49, 34.8], [1.4, 3.02, 34.16], [-0.4, 5.02, 32.45], [6.54, 0.24, 31.98], [1.27, 3.59, 32.08], [-0.45, 2.08, 31.21], [1.58, 10.97, 52.83], [1.61, 12.86, 52.32], [-0.11, 9.68, 52.22], [1.58, 8.2, 51.79], [-0.11, 9.99, 49.97], [-0.08, 11.85, 49.35], [1.58, 8.55, 49.45], [3.22, 0.57, 48.75], [1.59, 9.12, 47.25], [1.61, 10.94, 46.5], [-0.11, 7.65, 46.5], [1.64, 12.76, 45.75], [-0.11, 8.35, 44.32], [-0.09, 10.18, 43.58], [4.9, 0.31, 43.57], [-0.06, 12.0, 42.82], [1.57, 7.59, 41.4], [1.6, 9.41, 40.65], [-0.06, 12.7, 40.65], [1.62, 11.24, 39.9], [3.2, 0.25, 38.47], [-0.1, 8.65, 37.73], [1.62, 11.93, 37.73], [-0.08, 10.47, 36.98], [1.76, 12.5, 35.47], [1.58, 7.75, 34.81], [0.07, 11.09, 34.81], [1.73, 9.6, 34.13], [0.17, 11.63, 32.59], [0.18, 6.34, 31.0], [1.87, 10.16, 31.96], [0.2, 10.1, 30.38], [4.91, 4.39, 52.83], [4.94, 6.29, 52.32], [3.21, 3.11, 52.22], [4.9, 1.62, 51.79], [3.22, 3.41, 49.97], [3.25, 5.28, 49.35], [4.91, 1.98, 49.45], [3.28, 7.15, 48.75], [4.91, 2.54, 47.25], [4.94, 4.37, 46.5], [3.21, 1.08, 46.5], [4.96, 6.19, 45.75], [3.21, 1.78, 44.32], [3.24, 3.6, 43.58], [4.96, 6.89, 43.57], [3.26, 5.43, 42.82], [4.9, 1.01, 41.4], [4.92, 2.84, 40.65], [3.26, 6.12, 40.65], [4.95, 4.66, 39.9], [3.26, 6.82, 38.47], [3.22, 2.07, 37.73], [4.95, 5.36, 37.73], [3.25, 3.9, 36.98], [4.85, 5.92, 35.49], [4.89, 1.19, 34.75], [3.13, 4.49, 34.85], [4.78, 3.03, 34.03], [3.06, 5.05, 32.67], [-0.18, 12.88, 31.02], [4.66, 3.68, 31.89], [2.63, 3.69, 30.41], [-1.8, 10.97, 52.83], [-1.78, 12.86, 52.32], [3.28, 9.68, 52.22], [-1.81, 8.2, 51.79], [3.28, 9.99, 49.97], [3.31, 11.85, 49.35], [-1.8, 8.55, 49.45], [6.6, 0.57, 48.75], [-1.8, 9.12, 47.25], [-1.77, 10.94, 46.5], [3.28, 7.65, 46.5], [-1.75, 12.76, 45.75], [3.27, 8.35, 44.32], [3.3, 10.18, 43.58], [1.51, 0.31, 43.57], [3.33, 12.0, 42.82], [-1.81, 7.59, 41.4], [-1.79, 9.41, 40.65], [3.32, 12.7, 40.65], [-1.76, 11.24, 39.9], [6.58, 0.25, 38.47], [3.29, 8.65, 37.73], [-1.76, 11.93, 37.73], [3.31, 10.47, 36.98], [-1.66, 12.46, 35.49], [-1.74, 7.77, 34.81], [3.44, 11.01, 34.82], [-1.58, 9.62, 34.14], [3.55, 11.54, 32.57], [3.35, 6.92, 32.06], [-1.52, 10.13, 31.95], [3.59, 8.77, 31.42]], "relaxed_positions_A": [[2.39, 0.63, 7.65], [2.84, 3.06, 8.44], [-2.77, 13.02, 8.53], [5.25, 4.17, 8.09], [5.78, 0.91, 9.98], [3.32, 0.01, 10.07], [-0.79, 3.27, 10.15], [1.44, 4.01, 10.38], [4.84, 3.98, 12.11], [3.49, 13.14, 12.26], [2.59, 3.29, 12.28], [2.43, 0.93, 12.39], [1.61, 4.23, 14.2], [-0.82, 3.29, 14.35], [3.39, 0.0, 14.35], [5.63, 0.7, 14.5], [2.24, 0.7, 16.28], [2.57, 3.29, 16.43], [0.0, 0.0, 16.43], [5.0, 4.23, 16.58], [5.81, 0.94, 18.37], [1.75, 6.57, 18.52], [-0.82, 3.29, 18.52], [1.43, 3.99, 18.67], [4.81, 3.99, 20.46], [0.0, 0.0, 20.61], [2.57, 3.29, 20.61], [2.43, 0.94, 20.76], [1.61, 4.23, 22.54], [-0.82, 3.29, 22.69], [3.39, 0.0, 22.69], [5.63, 0.7, 22.84], [2.27, 0.65, 24.65], [2.65, 3.22, 24.74], [3.51, 13.13, 24.8], [5.03, 4.31, 24.89], [5.84, 0.95, 26.77], [1.81, 6.38, 26.75], [-0.7, 3.28, 26.71], [1.58, 3.86, 27.03], [5.06, 3.93, 28.73], [-0.2, 1.72, 29.28], [2.84, 3.11, 28.94], [2.29, 0.85, 28.98], [0.76, 7.2, 7.65], [1.21, 9.64, 8.44], [-1.13, 6.44, 8.53], [3.62, 10.74, 8.09], [4.15, 7.48, 9.98], [1.69, 6.58, 10.07], [-2.43, 9.84, 10.15], [-0.2, 10.58, 10.38], [3.21, 10.55, 12.11], [5.12, 6.57, 12.26], [0.96, 9.86, 12.28], [0.8, 7.51, 12.39], [-0.02, 10.8, 14.2], [-2.45, 9.86, 14.35], [1.75, 6.57, 14.35], [4.0, 7.28, 14.5], [0.61, 7.28, 16.28], [0.94, 9.86, 16.43], [-1.63, 6.57, 16.43], [3.37, 10.8, 16.58], [4.18, 7.51, 18.37], [0.12, 13.15, 18.52], [-2.45, 9.86, 18.52], [-0.2, 10.56, 18.67], [3.18, 10.56, 20.46], [-1.63, 6.57, 20.61], [0.94, 9.86, 20.61], [0.8, 7.51, 20.76], [-0.02, 10.8, 22.54], [-2.45, 9.86, 22.69], [1.75, 6.57, 22.69], [4.0, 7.28, 22.84], [0.62, 7.31, 24.63], [0.88, 9.9, 24.83], [-1.64, 6.65, 24.78], [3.33, 10.8, 24.95], [4.07, 7.6, 26.68], [0.19, 13.0, 26.87], [4.17, 9.98, 27.01], [-0.31, 10.47, 27.08], [2.98, 10.82, 28.86], [-1.24, 6.51, 28.42], [0.87, 9.75, 28.97], [1.15, 7.4, 29.07], [1.53, 4.31, 52.79], [1.56, 6.21, 52.29], [-0.17, 3.03, 52.18], [1.52, 1.54, 51.76], [-0.17, 3.33, 49.94], [-0.13, 5.2, 49.32], [1.53, 1.9, 49.42], [-0.1, 7.07, 48.72], [1.53, 2.46, 47.21], [1.56, 4.29, 46.47], [-0.17, 1.0, 46.46], [1.58, 6.11, 45.72], [-0.17, 1.7, 44.29], [-0.14, 3.52, 43.54], [1.58, 6.81, 43.54], [-0.12, 5.35, 42.79], [1.52, 0.93, 41.36], [1.54, 2.76, 40.62], [-0.12, 6.04, 40.62], [1.57, 4.58, 39.87], [-0.12, 6.74, 38.44], [-0.16, 1.99, 37.69], [1.57, 5.28, 37.69], [-0.13, 3.82, 36.94], [1.42, 5.84, 35.47], [1.51, 1.11, 34.8], [-0.29, 4.44, 34.77], [1.41, 2.98, 34.13], [-0.4, 5.01, 32.5], [6.54, 0.24, 31.99], [1.25, 3.56, 32.05], [-0.49, 2.08, 31.2], [1.59, 10.89, 52.79], [1.62, 12.78, 52.29], [-0.1, 9.6, 52.18], [1.58, 8.12, 51.76], [-0.1, 9.91, 49.94], [-0.07, 11.77, 49.32], [1.59, 8.47, 49.42], [3.22, 0.49, 48.72], [1.59, 9.03, 47.21], [1.62, 10.86, 46.47], [-0.11, 7.57, 46.46], [1.65, 12.68, 45.72], [-0.11, 8.27, 44.29], [-0.08, 10.1, 43.54], [4.91, 0.23, 43.54], [-0.06, 11.92, 42.79], [1.58, 7.51, 41.36], [1.61, 9.33, 40.62], [-0.06, 12.62, 40.62], [1.63, 11.15, 39.87], [3.2, 0.17, 38.44], [-0.09, 8.57, 37.69], [1.63, 11.85, 37.69], [-0.07, 10.39, 36.94], [1.76, 12.45, 35.47], [1.59, 7.69, 34.77], [0.07, 11.04, 34.78], [1.74, 9.55, 34.09], [0.23, 11.67, 32.63], [0.23, 6.35, 31.08], [1.91, 10.16, 31.92], [0.2, 10.14, 30.39], [4.92, 4.31, 52.79], [4.94, 6.21, 52.29], [3.22, 3.03, 52.18], [4.91, 1.54, 51.76], [3.22, 3.33, 49.94], [3.25, 5.2, 49.32], [4.92, 1.9, 49.42], [3.28, 7.07, 48.72], [4.92, 2.46, 47.21], [4.95, 4.29, 46.47], [3.22, 1.0, 46.46], [4.97, 6.11, 45.72], [3.22, 1.7, 44.29], [3.24, 3.52, 43.54], [4.97, 6.81, 43.54], [3.27, 5.35, 42.79], [4.9, 0.93, 41.36], [4.93, 2.76, 40.62], [3.27, 6.04, 40.62], [4.96, 4.58, 39.87], [3.27, 6.74, 38.44], [3.23, 1.99, 37.69], [4.95, 5.28, 37.69], [3.26, 3.82, 36.94], [4.86, 5.87, 35.48], [4.88, 1.13, 34.72], [3.14, 4.44, 34.81], [4.78, 2.98, 34.0], [3.07, 5.05, 32.68], [-0.14, 12.9, 31.03], [4.65, 3.67, 31.84], [2.59, 3.72, 30.4], [-1.8, 10.89, 52.79], [-1.77, 12.78, 52.29], [3.28, 9.6, 52.18], [-1.8, 8.12, 51.76], [3.28, 9.91, 49.94], [3.31, 11.77, 49.32], [-1.8, 8.47, 49.42], [6.61, 0.49, 48.72], [-1.79, 9.03, 47.21], [-1.77, 10.86, 46.47], [3.28, 7.57, 46.46], [-1.74, 12.68, 45.72], [3.28, 8.27, 44.29], [3.31, 10.1, 43.54], [1.52, 0.23, 43.54], [3.33, 11.92, 42.79], [-1.81, 7.51, 41.36], [-1.78, 9.33, 40.62], [3.33, 12.62, 40.62], [-1.76, 11.15, 39.87], [6.59, 0.17, 38.44], [3.29, 8.57, 37.69], [-1.76, 11.85, 37.69], [3.32, 10.39, 36.94], [-1.66, 12.41, 35.48], [-1.73, 7.72, 34.78], [3.45, 10.96, 34.79], [-1.56, 9.57, 34.09], [3.59, 11.54, 32.59], [3.4, 6.92, 32.04], [-1.5, 10.15, 31.9], [3.62, 8.77, 31.37]], "largest_force_eV_per_A": 0.013}, "notes_on_the_results": {"warnings": ["The joined cell has rearranged, moving an atom of Mg in MgSiAs₂ by 1.8 Å and an atom of O in HgCdO₂ by 1.7 Å, and another search could end elsewhere.", "The crystals have begun to react or mix, and the values include that. These atoms have lost at least half of their shortest bonds to their own crystal, and are bonded to the other: 2 Hg of HgCdO₂ (from O to As) and 2 O of HgCdO₂ (from Hg to Si)."]}, "run_times": ["structure search with the learned potential PET-MAD and D3 (216 atoms): 503 s on 16 vCPUs (AMD EPYC).", "r²SCAN+rVV10 potentials and edges of a bulk crystal in our DFT code, 2 runs (4 to 8 atoms): 4 to 14 s each on 16 vCPUs (AMD EPYC, Intel Xeon).", "HSE06 band edges of a bulk crystal in our DFT code, 2 runs (4 to 8 atoms): 6 to 16 s each on 16 vCPUs (AMD EPYC).", "r²SCAN+rVV10 relaxation of a slab in our DFT code, 3 runs (88 to 216 atoms): 212 to 1,662 s each on 16 vCPUs (Intel Xeon).", "r²SCAN+rVV10 single point of a slab in our DFT code, 3 runs (88 to 216 atoms): 92 to 540 s each on 16 vCPUs (Intel Xeon)."]}